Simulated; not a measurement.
{"formula": "Li4MgCd3", "space_group": "P-4m2", "property": "Bader charges", "method": {"name": "r²SCAN, with Bader's analysis of the density", "program": "our DFT code", "known_error": "In our tests on over 100 crystals, our DFT code's and VASP's mean charges of an element differed by 0.01 e in the median, and by about 0.3 e at most, in perchlorates, where our DFT code's match a calculation with all the electrons."}, "notes": ["Sites are numbered by element in the order of the structure's list, and are given only where an element's atoms differ by 0.05 e or more.", "A Bader charge is not an oxidation state: in a salt it's usually smaller, and in an alloy it also counts how the atoms share the space.", "Our own script averages the atoms' charges, and gives any maximum of the density on a bond between two like atoms of a non-metal or metalloid to those atoms.", "Electrons between the atoms, as in an electride, count as an atom's unless the density has a maximum there."], "caution": "The crystal's structure or ground state is in some doubt; see the notes after the results.", "structure": {"cell": {"a": 4.743, "c": 6.717}, "sites": [["Li", "1a", 0, 0, 0], ["Li", "1c", 0.5, 0.5, 0.5], ["Li", "2g", 0, 0.5, 0.2626], ["Mg", "1b", 0.5, 0.5, 0], ["Cd", "1d", 0, 0, 0.5], ["Cd", "2g", 0, 0.5, 0.7485]], "relaxed_in": "r²SCAN", "starting_structure": "a guess, made by putting other elements into another crystal's structure, and relaxing or resizing it with learned potentials"}, "values": {"mean_charges_e": {"Li": 0.85, "Mg": 1.01, "Cd": -1.47}, "charges_of_unlike_sites_e": {"Cd1": -0.85, "Cd2": -1.78}, "mean_basin_volumes_Å3": {"Li": 4.1, "Mg": 13.2, "Cd": 40.5}}, "ground_state": {"method": "r²SCAN", "program": "our DFT code", "energy_above_hull_meV_per_atom": 2, "magnetic_order": "none"}, "notes_on_the_results": {"notes": ["The remaining notes are on the crystal's structure and ground state.", "Learned potentials relaxed some other structures of this formula and put them higher, and DFT didn't calculate them, so one may still be lower."]}, "run_times": {"this_property": ["Our DFT code, r²SCAN single point with Bader charges (8 atoms, 576 k-points): 36 s on 4 vCPUs (Intel Xeon)."]}}